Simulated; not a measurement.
{"material": "F-43m BP(110) on F-43m CdTe(110)", "family": "junctions of semiconductors and insulators", "design": {"substrate": "CdTe", "film": "BP", "fit": 1}, "method": "One abrupt interface between two stoichiometric slabs in vacuum, at 0 K, with the film strained to the substrate. Indices are on the axes of each space group's standard setting. Each crystal was relaxed beforehand in r²SCAN+rVV10 in VASP. The learned potential PET-MAD ranked its faces and endings, and with D3 chose the arrangement, and but for magnetic metals and some other magnets set the film's thinning and inner displacements and each slab's far face, which DFT holds as they are. r²SCAN+rVV10 in our DFT code (PAW, 480 eV, dipole correction) relaxed up to 6 Å on each side of the interface, and the same atoms of each slab alone, for up to three pairs of endings. The values are those of the pair with the highest work of separation less the cost of its two cuts, which is the potential's less what the bare slabs gain in DFT. Band edges are those of the unstrained bulk crystals in HSE06, plus any spin–orbit shift from r²SCAN in VASP, lined up by the atoms' potentials in each slab's middle, and followed to the interface along any field there.", "check_against_measurements": {"summary": "The valence offsets were compared with published measurements on 103 pairs, whatever face was measured, and the conduction offsets on 40, many of them derived from measured gaps. They were 0.91 and 0.93 eV off (root mean square). Half of the valence offsets were within 0.38 eV, but 19 missed by over 1 eV, and the worst by 3.9 eV. Sorted afterwards, those with a face that is said to be made neutral by a partly filled plane, or with a warning of a field, did no better than predicting no change, and those with a gap of over 6 eV were about 1.2 eV off. The work and the dipole are unchecked. About a fifth of the library was added after this comparison: most of its magnets, ordered alloys and semimetals, every crystal of over 24 atoms, and those with Pr, Nd or a noble gas.", "properties": {"valence offset": {"bar": "missed, with a mean error in a change of 0.92 eV, against a bar of 0.35 and 1.76 for predicting no change", "least_change_taken_as_resolved": "0.95 eV"}, "conduction offset": {"bar": "missed, with a mean error in a change of 0.70 eV, against a bar of 0.35 and 1.42 for predicting no change", "least_change_taken_as_resolved": "0.95 eV"}}}, "known_limit": "Our DFT code often warns that a k-mesh, which is shifted off Γ, lacks the crystal's symmetry. For 107 bulk crystals with that warning, the HSE06 gaps were within 0.1 eV of VASP's. Its effect on the slabs is untested.", "warnings": ["Nothing tests how far the two crystals would react in time, or whether this interface could be grown. Other faces, endings or oxygen contents can give very different values."], "substrate": {"formula": "CdTe", "space_group": "F-43m", "lattice_lengths_A": [6.527, 6.527, 6.527], "face": "(110)", "cells_in_the_ending": 1, "outer_planes_before_relaxing": "CdTe, CdTe at 2.3 Å", "on_the_relaxed_bare_face": "each element's outermost atom lies at a depth of 0.0 Å for Te and 0.8 Å for Cd", "hse06_gap_eV": 1.29, "r2scan_rvv10_gap_without_spin_orbit_coupling_eV": 1.17, "spin_orbit_coupling_included": true, "bare_ionisation_energy_eV": 5.45, "bare_electron_affinity_eV": 4.16}, "film": {"formula": "BP", "space_group": "F-43m", "lattice_lengths_A": [4.527, 4.527, 4.527], "face": "(110)", "cells_in_the_ending": 1, "outer_planes_before_relaxing": "BP, BP at 1.6 Å", "on_the_relaxed_bare_face": "each element's outermost atom lies at a depth of 0.0 Å for P and 0.5 Å for B", "note": "The lattice lengths are the unstrained crystal's, and the bare levels the strained film's.", "hse06_gap_eV": 1.95, "r2scan_rvv10_gap_without_spin_orbit_coupling_eV": 1.38, "spin_orbit_coupling_included": false, "bare_ionisation_energy_eV": 6.25, "bare_electron_affinity_eV": 4.3}, "fit": "2 cells of BP(110) on 1 of CdTe(110), with [001] along [1-10], in 30.1 Å² and 76 atoms; the film is strained by +1.9% and +1.9% in the plane and −0.4% along its normal", "values": {"valence_offset_eV": 0.13, "conduction_offset_eV": 0.79, "work_of_separation_J_per_m2": 0.76, "shortest_distance_across_A": 2.39, "interface_dipole_eV": 0.93, "alignment": "between types I and II, as the two valence edges are nearly level"}, "standard_errors": {}, "definitions": {"valence_offset_eV": "The film's valence edge less the substrate's.", "conduction_offset_eV": "The film's conduction edge less the substrate's.", "work_of_separation_J_per_m2": "The energy to part the interface into two relaxed slabs, with the film still strained.", "shortest_distance_across_A": "The shortest distance between an atom of the substrate and one of the film.", "interface_dipole_eV": "How far joining raises the film's levels against the substrate's, from where a common vacuum level puts them."}, "search": ["the learned potential PET-MAD, with D3's dispersion, relaxed 32 placings, and has a work of separation of 0.80 J/m² for this one", "CdTe ends, before relaxing and in one cell of its face, in CdTe, CdTe at 2.3 Å", "BP ends, before relaxing and in one cell of its face, in BP, BP at 1.6 Å"], "other_endings": [], "bonding": "shortest distance across 2.39 Å (B–Te, the film's atom first); contacts within 1.17 times their covalent radii and 0.7 Å of both atoms' shortest: B–Te 3.3 per nm² at 2.39 Å, P–Cd 3.3 per nm² at 2.53 Å", "structure": {"cell_A": [[4.615, 0.0, 0.0], [0.0, 6.527, 0.0], [0.0, 0.0, 57.6]], "symbols": "Cd Te Cd Te Cd Te Cd Te Cd Te Cd Te Cd Te Cd Te Cd Te Cd Te B P B P B P B P B P B P B P B P B P B P B P B P B P B P B P B P B P B P B P B P B P B P B P B P B P B P B P B P", "substrate_atoms": 20, "positions_from_the_learned_potential_A": [[2.3, 3.73, 7.63], [4.61, 5.04, 6.82], [4.61, 6.46, 9.24], [2.3, 1.58, 9.37], [2.31, 3.26, 11.63], [0.0, 4.9, 11.63], [0.0, 6.53, 13.94], [2.31, 1.63, 13.94], [2.31, 3.26, 16.25], [0.0, 4.9, 16.25], [0.0, 0.0, 18.55], [2.31, 1.63, 18.55], [2.31, 3.26, 20.86], [0.0, 4.9, 20.86], [0.0, 0.0, 23.17], [2.31, 1.63, 23.17], [2.26, 3.23, 25.51], [4.58, 4.81, 25.39], [0.1, 6.46, 27.55], [2.46, 1.57, 27.78], [3.8, 3.27, 50.33], [2.86, 1.63, 50.78], [1.72, 1.63, 49.1], [0.61, 3.27, 49.09], [4.02, 3.26, 47.49], [2.88, 1.63, 47.49], [1.71, 1.63, 45.9], [0.57, 3.26, 45.9], [4.02, 3.26, 44.31], [2.88, 1.63, 44.31], [1.71, 1.63, 42.71], [0.57, 3.26, 42.71], [4.02, 3.26, 41.12], [2.88, 1.63, 41.12], [1.71, 1.63, 39.53], [0.57, 3.26, 39.53], [4.02, 3.26, 37.93], [2.88, 1.63, 37.93], [1.71, 1.63, 36.34], [0.57, 3.26, 36.34], [4.03, 3.26, 34.75], [2.88, 1.63, 34.74], [1.72, 1.64, 33.14], [0.57, 3.26, 33.16], [4.04, 3.26, 31.57], [2.9, 1.65, 31.53], [1.68, 1.66, 30.01], [0.55, 3.28, 29.93], [3.8, 0.0, 50.33], [2.86, 4.9, 50.78], [1.72, 4.9, 49.1], [0.61, 0.0, 49.09], [4.02, 0.0, 47.49], [2.88, 4.9, 47.49], [1.71, 4.9, 45.9], [0.57, 0.0, 45.9], [4.02, 0.0, 44.31], [2.88, 4.9, 44.31], [1.71, 4.9, 42.71], [0.57, 0.0, 42.71], [4.02, 0.0, 41.12], [2.88, 4.9, 41.12], [1.71, 4.9, 39.53], [0.57, 0.0, 39.53], [4.02, 0.0, 37.93], [2.88, 4.9, 37.93], [1.71, 4.9, 36.34], [0.57, 0.0, 36.34], [4.02, 0.0, 34.75], [2.88, 4.89, 34.75], [1.71, 4.89, 33.17], [0.57, 0.01, 33.16], [4.0, 0.01, 31.58], [2.93, 4.88, 31.58], [1.52, 4.86, 30.34], [0.6, 6.52, 30.03]], "relaxed_positions_A": [[2.3, 3.73, 7.63], [4.61, 5.04, 6.82], [4.61, 6.46, 9.24], [2.3, 1.58, 9.37], [2.31, 3.26, 11.63], [0.0, 4.9, 11.63], [0.0, 6.53, 13.94], [2.31, 1.63, 13.94], [2.31, 3.26, 16.25], [0.0, 4.9, 16.25], [0.0, 0.0, 18.55], [2.31, 1.63, 18.55], [2.31, 3.26, 20.86], [0.0, 4.9, 20.86], [0.0, 0.0, 23.17], [2.31, 1.63, 23.17], [2.25, 3.24, 25.51], [4.57, 4.8, 25.38], [0.02, 6.44, 27.57], [2.4, 1.55, 27.75], [3.82, 3.27, 50.34], [2.88, 1.64, 50.79], [1.74, 1.64, 49.11], [0.63, 3.27, 49.1], [4.04, 3.27, 47.5], [2.89, 1.64, 47.5], [1.73, 1.64, 45.91], [0.59, 3.27, 45.91], [4.04, 3.27, 44.32], [2.9, 1.64, 44.32], [1.73, 1.64, 42.72], [0.59, 3.27, 42.72], [4.04, 3.27, 41.13], [2.9, 1.64, 41.13], [1.73, 1.64, 39.54], [0.59, 3.27, 39.54], [4.04, 3.27, 37.94], [2.9, 1.64, 37.94], [1.73, 1.64, 36.35], [0.59, 3.27, 36.35], [4.05, 3.27, 34.76], [2.9, 1.64, 34.75], [1.74, 1.64, 33.14], [0.59, 3.26, 33.16], [4.05, 3.27, 31.57], [2.91, 1.65, 31.53], [1.66, 1.67, 30.02], [0.53, 3.29, 29.89], [3.82, 0.01, 50.34], [2.88, 4.9, 50.79], [1.74, 4.9, 49.11], [0.63, 0.01, 49.1], [4.04, 0.01, 47.5], [2.89, 4.9, 47.5], [1.73, 4.9, 45.91], [0.59, 0.01, 45.91], [4.04, 0.01, 44.32], [2.9, 4.9, 44.32], [1.73, 4.9, 42.72], [0.59, 0.01, 42.72], [4.04, 0.01, 41.13], [2.9, 4.9, 41.13], [1.73, 4.9, 39.54], [0.59, 0.01, 39.54], [4.04, 0.01, 37.94], [2.9, 4.9, 37.94], [1.73, 4.9, 36.35], [0.59, 0.01, 36.35], [4.04, 0.01, 34.76], [2.9, 4.9, 34.76], [1.72, 4.9, 33.17], [0.59, 0.01, 33.16], [4.02, 0.01, 31.59], [2.95, 4.89, 31.58], [1.51, 4.85, 30.35], [0.6, 6.51, 30.03]], "largest_force_eV_per_A": 0.017}, "run_times": ["structure search with the learned potential PET-MAD and D3 (76 atoms): 163 s on 16 vCPUs (Intel Xeon).", "r²SCAN+rVV10 potentials and edges of a bulk crystal in our DFT code, 2 runs (2 atoms): 4 to 6 s each on 16 vCPUs (AMD EPYC, Intel Xeon).", "HSE06 band edges of a bulk crystal in our DFT code, 2 runs (2 atoms): 7 to 9 s each on 16 vCPUs (AMD EPYC, Intel Xeon).", "r²SCAN+rVV10 relaxation of a slab in our DFT code, 3 runs (20 to 76 atoms): 17 to 137 s each on 16 vCPUs (AMD EPYC).", "r²SCAN+rVV10 single point of a slab in our DFT code, 3 runs (20 to 76 atoms): 29 to 186 s each on 16 vCPUs (Intel Xeon)."]}